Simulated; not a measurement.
{"formula": "Ag(AsF6)F", "space_group": "Imma", "property": "Bader charges", "method": {"name": "r²SCAN, with Bader's analysis of the density", "program": "our DFT code", "known_error": "In our tests on over 100 crystals, our DFT code's and VASP's mean charges of an element differed by 0.01 e in the median, and by about 0.3 e at most, in perchlorates, where our DFT code's match a calculation with all the electrons."}, "notes": ["Sites are numbered by element in the order of the structure's list, and are given only where an element's atoms differ by 0.05 e or more.", "A Bader charge is not an oxidation state: in a salt it's usually smaller, and in an alloy it also counts how the atoms share the space.", "Our own script averages the atoms' charges, and gives any maximum of the density on a bond between two like atoms of a non-metal or metalloid to those atoms.", "The remaining notes are on the crystal's structure and ground state.", "r²SCAN can choose the wrong magnetic order, or give one to a crystal that really has none."], "caution": "The crystal's structure or ground state is in some doubt; see the notes after the results.", "structure": {"cell": {"a": 7.554, "b": 11.202, "c": 6.528}, "sites": [["Ag", "4c", 0.25, 0.25, 0.25], ["As", "4a", 0, 0, 0], ["F", "4e", 0, 0.25, 0.3576], ["F", "8h", 0, 0.0011, 0.262], ["F", "16j", 0.1646, 0.1112, 0.9983]], "relaxed_in": "r²SCAN", "starting_structure": "a guess, made by putting other elements into another crystal's structure, and relaxing or resizing it with learned potentials"}, "values": {"mean_charges_e": {"Ag": 1.36, "As": 3.26, "F": -0.66}, "charges_of_unlike_sites_e": {"F1": -0.57, "F2": -0.66, "F3": -0.68}, "mean_basin_volumes_Å3": {"Ag": 15.3, "As": 5.1, "F": 15.0}}, "ground_state": {"method": "r²SCAN", "program": "our DFT code", "energy_above_hull_meV_per_atom": 0, "magnetic_order": "antiferromagnetic"}, "notes_on_the_results": {"notes": ["The basins leave out 9% of the cell, where the density is under 0.001 electrons per bohr³.", "The remaining notes are on the crystal's structure and ground state.", "Without a U, the gap in r²SCAN of a compound with moments on an open d shell can be several times too narrow."]}, "run_times": {"this_property": ["Our DFT code, r²SCAN single point with Bader charges (18 atoms, 144 k-points, spin-polarised): 29 s on 16 vCPUs (AMD EPYC)."]}}